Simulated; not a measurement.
{"series": "Adsorption of compounds of C on bare bixbyite In₂O₃(111)", "what_changes": "the ligands", "about": "These values are gathered from the members' own records, and the series may have further members that aren't given here. A pair of members is compared in the methods that have both. The methods disagree on it if two put it in opposite orders, each by more than any stated margin, and it's otherwise too close to tell if one is within that margin. Signs are counted likewise. A percentage is null where the mean size is within the margin. Agreement between methods doesn't show that they're right.", "quantities": [{"quantity": "adsorption energy, in eV", "methods_and_checks": ["Plane-wave PAW DFT, with one adsorbate in a periodic slab's cell. A learned potential proposed the poses, r²SCAN+rVV10 relaxed the best, and the other functionals took its lowest structure, which they relaxed again on metals and left as it was elsewhere, so another form may be lower in them. Each value is for the lowest structure found in which the adsorbate stays whole, counted from the clean slab and the free adsorbate, and is negative for binding. A member that reacted in every start, or in effect in its lowest structure, is missing. Reactions weren't searched for and no barrier was calculated, so a member with no remark on a lower product may be only metastable too. Members can also differ in their cell, as each one's coverage shows, and unlike surfaces in their slab's thickness and in how fully they're ended."], "members": [{"member": "CH4", "note": "0.6 per nm²; no bond to the surface", "r²SCAN+rVV10": -0.32, "rev-vdW-DF2": -0.22, "RPBE-D3": -0.25, "HSE06-D3": -0.31, "ωB97M-V": -0.32}, {"member": "CHF3", "note": "0.6 per nm²; F partly bonded to the surface's In at 2.65 Å; its class is unchecked against measurements", "r²SCAN+rVV10": -0.63, "rev-vdW-DF2": -0.43, "RPBE-D3": -0.34, "HSE06-D3": -0.5, "ωB97M-V": -0.63}, {"member": "CF4", "note": "0.6 per nm²; no bond to the surface; its class is unchecked against measurements", "r²SCAN+rVV10": -0.37, "rev-vdW-DF2": -0.19, "RPBE-D3": -0.12, "HSE06-D3": -0.23, "ωB97M-V": -0.34}], "agreement": {"margin": 0.05, "all methods": {"on_each_member's_sign": {"agree": 3, "disagree": 0}, "on_each_pair's_order": {"agree": 2, "disagree": 0, "too_close_to_tell": 1}}, "rev-vdW-DF2 against r²SCAN+rVV10": {"on_each_member's_sign": {"agree": 3, "disagree": 0}, "on_each_pair's_order": {"agree": 2, "disagree": 0, "too_close_to_tell": 1}, "mean_difference": 0.16, "mean_absolute_difference_as_percent_of_the_mean_size": 36.4, "mean_absolute_difference_in_changes_between_members_as_percent_of_their_mean_size": 32.3}, "RPBE-D3 against r²SCAN+rVV10": {"on_each_member's_sign": {"agree": 3, "disagree": 0}, "on_each_pair's_order": {"agree": 2, "disagree": 0, "too_close_to_tell": 1}, "mean_difference": 0.203, "mean_absolute_difference_as_percent_of_the_mean_size": 46.2, "mean_absolute_difference_in_changes_between_members_as_percent_of_their_mean_size": 71.0}, "HSE06-D3 against r²SCAN+rVV10": {"on_each_member's_sign": {"agree": 3, "disagree": 0}, "on_each_pair's_order": {"agree": 2, "disagree": 0, "too_close_to_tell": 1}, "mean_difference": 0.0933, "mean_absolute_difference_as_percent_of_the_mean_size": 21.2, "mean_absolute_difference_in_changes_between_members_as_percent_of_their_mean_size": 41.9}, "ωB97M-V against r²SCAN+rVV10": {"on_each_member's_sign": {"agree": 3, "disagree": 0}, "on_each_pair's_order": {"agree": 2, "disagree": 0, "too_close_to_tell": 1}, "mean_difference": 0.01, "mean_absolute_difference_as_percent_of_the_mean_size": 2.3, "mean_absolute_difference_in_changes_between_members_as_percent_of_their_mean_size": 9.7}}}]}